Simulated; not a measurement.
{"formula": "La8SiBi3Te4", "space_group": "R-3m", "property": "Bader charges", "method": {"name": "r²SCAN+rVV10, with Bader's analysis of the density", "program": "our DFT code", "known_error": "In our tests on over 100 crystals, our DFT code's and VASP's mean charges of an element differed by 0.01 e in the median, and by about 0.3 e at most, in perchlorates, where our DFT code's match a calculation with all the electrons."}, "notes": ["A Bader charge is not an oxidation state: in a salt it's usually smaller, and in an alloy it also counts how the atoms share the space.", "Our own script averages the atoms' charges, and gives any maximum of the density on a bond between two like atoms of a non-metal or metalloid to those atoms.", "Electrons between the atoms, as in an electride, count as an atom's unless the density has a maximum there.", "The values leave out spin–orbit coupling."], "values": {"mean_charges_e": {"La": 1.54, "Si": -1.98, "Bi": -1.61, "Te": -1.39}, "mean_basin_volumes_Å3": {"La": 24.8, "Si": 39.3, "Bi": 45.4, "Te": 44.3}}, "structure": {"cell": {"a": 9.211, "c": 22.508}, "sites": [["La", "6c", 0, 0, 0.2509], ["La", "18h", 0.1593, 0.8407, 0.079], ["Si", "3a", 0, 0, 0], ["Bi", "9e", 0.5, 0, 0], ["Te", "3b", 0, 0, 0.5], ["Te", "9d", 0.5, 0, 0.5]], "relaxed_in": "r²SCAN+rVV10", "starting_structure": "a guess, made by putting other elements into a known structure and scaling its cell"}, "ground_state": {"method": "r²SCAN+rVV10", "program": "our DFT code", "energy_above_hull_meV_per_atom": 14, "magnetic_order": "none"}, "run_times": {"this_property": ["Our DFT code, r²SCAN+rVV10 single point with Bader charges (16 atoms, 432 k-points): 59 s on 16 vCPUs (Intel Xeon)."]}}